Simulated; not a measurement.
{"series": "The (11-26) twin boundary in WC type crystals", "what_changes": "the crystal", "about": "These values are gathered from the members' own records, and the series may have further members that aren't given here. A pair of members is compared in the methods that have both. The methods disagree on it if two put it in opposite orders, each by more than any stated margin, and it's otherwise too close to tell if one is within that margin. Signs are counted likewise. A percentage is null where the mean size is within the margin. Agreement between methods doesn't show that they're right.", "quantities": [{"quantity": "the boundary's energy, in J/m²", "methods_and_checks": [{"for": ["MoP"], "about": "DFT at 0 K in the DFT code, on the lowest form that a search with potentials found, but for any that was set aside. r²SCAN relaxed it, and PBEsol and RPBE are single points, scaled to their own bulk volumes. The boundary has the crystal's own composition. The parted faces keep the boundary's repeat, or a small multiple of it, with no larger reconstruction, and may keep part of the boundary. A larger repeat or a further search may find a weaker cut. Our energies of conducting compounds' boundaries have no lab check, as we found no usable measurement."}, {"for": ["TaN"], "about": "DFT at 0 K in the DFT code, on the lowest form that a search with potentials found, but for any that was set aside. r²SCAN relaxed it, and PBEsol and RPBE are single points, scaled to their own bulk volumes. The boundary has the crystal's own composition. The parted faces keep the boundary's repeat, with no larger reconstruction, and may keep part of the boundary. A larger repeat or a further search may find a weaker cut. Our energies of conducting compounds' boundaries have no lab check, as we found no usable measurement."}], "members": [{"member": "MoP", "r²SCAN": 1.972, "PBEsol": 1.993, "RPBE": 1.746}, {"member": "TaN", "r²SCAN": 2.703, "PBEsol": 2.737, "RPBE": 2.309}], "agreement": {"margin": 0.02, "all methods": {"on_each_member's_sign": {"agree": 2, "disagree": 0}, "on_each_pair's_order": {"agree": 1, "disagree": 0}}, "PBEsol against r²SCAN": {"on_each_member's_sign": {"agree": 2, "disagree": 0}, "on_each_pair's_order": {"agree": 1, "disagree": 0}, "mean_difference": 0.0275, "mean_absolute_difference_as_percent_of_the_mean_size": 1.2, "mean_absolute_difference_in_changes_between_members_as_percent_of_their_mean_size": 1.8}, "RPBE against r²SCAN": {"on_each_member's_sign": {"agree": 2, "disagree": 0}, "on_each_pair's_order": {"agree": 1, "disagree": 0}, "mean_difference": -0.31, "mean_absolute_difference_as_percent_of_the_mean_size": 13.3, "mean_absolute_difference_in_changes_between_members_as_percent_of_their_mean_size": 23.0}}}, {"quantity": "the work of separation, in J/m²", "methods_and_checks": [{"for": ["MoP"], "about": "DFT at 0 K in the DFT code, on the lowest form that a search with potentials found, but for any that was set aside. r²SCAN relaxed it, and PBEsol and RPBE are single points, scaled to their own bulk volumes. The boundary has the crystal's own composition. The parted faces keep the boundary's repeat, or a small multiple of it, with no larger reconstruction, and may keep part of the boundary. A larger repeat or a further search may find a weaker cut. Our energies of conducting compounds' boundaries have no lab check, as we found no usable measurement."}, {"for": ["TaN"], "about": "DFT at 0 K in the DFT code, on the lowest form that a search with potentials found, but for any that was set aside. r²SCAN relaxed it, and PBEsol and RPBE are single points, scaled to their own bulk volumes. The boundary has the crystal's own composition. The parted faces keep the boundary's repeat, with no larger reconstruction, and may keep part of the boundary. A larger repeat or a further search may find a weaker cut. Our energies of conducting compounds' boundaries have no lab check, as we found no usable measurement."}], "members": [{"member": "MoP", "r²SCAN": 2.71, "PBEsol": 3.16, "RPBE": 2.17}, {"member": "TaN", "r²SCAN": 4.07, "PBEsol": 4.41, "RPBE": 3.23}], "agreement": {"margin": 0.04, "all methods": {"on_each_member's_sign": {"agree": 2, "disagree": 0}, "on_each_pair's_order": {"agree": 1, "disagree": 0}}, "PBEsol against r²SCAN": {"on_each_member's_sign": {"agree": 2, "disagree": 0}, "on_each_pair's_order": {"agree": 1, "disagree": 0}, "mean_difference": 0.395, "mean_absolute_difference_as_percent_of_the_mean_size": 11.7, "mean_absolute_difference_in_changes_between_members_as_percent_of_their_mean_size": 8.1}, "RPBE against r²SCAN": {"on_each_member's_sign": {"agree": 2, "disagree": 0}, "on_each_pair's_order": {"agree": 1, "disagree": 0}, "mean_difference": -0.69, "mean_absolute_difference_as_percent_of_the_mean_size": 20.4, "mean_absolute_difference_in_changes_between_members_as_percent_of_their_mean_size": 22.1}}}, {"quantity": "the excess volume, in Å³/Å²", "methods_and_checks": [{"for": ["MoP"], "about": "DFT at 0 K in the DFT code, on the lowest form that a search with potentials found, but for any that was set aside. r²SCAN relaxed it, and PBEsol and RPBE are single points, scaled to their own bulk volumes. The boundary has the crystal's own composition. The parted faces keep the boundary's repeat, or a small multiple of it, with no larger reconstruction, and may keep part of the boundary. A larger repeat or a further search may find a weaker cut. Our energies of conducting compounds' boundaries have no lab check, as we found no usable measurement."}, {"for": ["TaN"], "about": "DFT at 0 K in the DFT code, on the lowest form that a search with potentials found, but for any that was set aside. r²SCAN relaxed it, and PBEsol and RPBE are single points, scaled to their own bulk volumes. The boundary has the crystal's own composition. The parted faces keep the boundary's repeat, with no larger reconstruction, and may keep part of the boundary. A larger repeat or a further search may find a weaker cut. Our energies of conducting compounds' boundaries have no lab check, as we found no usable measurement."}], "members": [{"member": "MoP", "r²SCAN": 0.39}, {"member": "TaN", "r²SCAN": 0.42}]}]}